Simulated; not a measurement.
{"formula": "Fr2KI3", "space_group": "P-3m1", "property": "effective masses", "method": {"name": "r²SCAN+rVV10 without spin–orbit coupling or phonons, as the bare bands' conductivity masses, averaged over each edge's carriers at 300 K", "program": "The DFT code and BoltzTraP2 26.3.1"}, "notes": ["A carrier's mass is the harmonic mean over directions.", "The distance to the next band is the least at one k-point, among the states within 0.1 eV of the edge.", "Spin–orbit coupling on its heavy atoms can change the masses markedly.", "The remaining notes are on the crystal's structure and ground state.", "Nearly all the compounds of Fr from which the hull is built are copies of like elements' compounds, so a missing competing phase is likelier than usual.", "The gap of a halide in r²SCAN+rVV10 is typically 25 to 35% too narrow, by our tests.", "With spin–orbit coupling a gap in r²SCAN+rVV10 is usually too narrow, so it needn't be nearer the real one than the gap without."], "caution": "Some of these results are doubtful; see the notes after them.", "values": {"electron_mass_mₑ": 0.34, "electron_masses_by_direction_mₑ": {"in the ab plane": 0.34, "along c": 0.33}, "electron_density_of_states_mass_mₑ": 0.33, "effective_density_of_conduction_states_at_300_K_per_cm3": 4.7e+18, "conduction_bottom_at": "Γ", "distance_to_the_next_conduction_band_eV": 1.22, "hole_mass_mₑ": 4.2, "hole_masses_by_direction_mₑ": {"in the ab plane": 4.2, "along c": 4.1}, "hole_density_of_states_mass_mₑ": 5.5, "effective_density_of_valence_states_at_300_K_per_cm3": 3.2e+20, "valence_top_at": "Γ", "distance_to_the_next_valence_band_eV": 0.0}, "structure": {"cell": {"a": 5.276, "c": 13.342}, "sites": [["Fr", "2d", "1/3", "2/3", 0.3196], ["K", "1a", 0, 0, 0], ["I", "1b", 0, 0, 0.5], ["I", "2d", "1/3", "2/3", 0.8612]], "relaxed_in": "r²SCAN+rVV10", "starting_structure": "a guess, made by putting other elements into another crystal's structure, with its cell estimated from like compounds, by learned potentials and a fit to DFT's volumes"}, "ground_state": {"method": "r²SCAN+rVV10", "program": "dft", "energy_above_hull_meV_per_atom": 47, "magnetic_order": "none"}, "notes_on_the_results": {"on_the_method": {"known_error": "We have no test on bands as narrow as its holes', whose masses depend strongly on the functional, and whose real carriers often hop as small polarons, while in our tests the electrons' masses of 12 semiconductors were 8% off HSE06's."}}, "run_times": {"this_property": ["r²SCAN+rVV10 single point with band energies, 2 runs (6 atoms, 36 k-points): 24 s (bands at 24 k-points) and 33 s (bands at 25 k-points) on 4 vCPUs (Intel Xeon).", "r²SCAN+rVV10 single point with band energies, 4 runs (6 atoms, 36 k-points): from 13 s (bands at 105 k-points) to 39 s (bands at 320 k-points) on 16 vCPUs (Intel Xeon), summing to 1.7 min.", "BoltzTraP2, band interpolation and Boltzmann transport (6 atoms, 9 bands, 274 irreducible k-points): 10 s on 4 vCPUs (AMD EPYC).", "Together these used 32 vCPU-minutes."]}}